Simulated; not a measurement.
{"formula": "Hf2Nb2Pd", "space_group": "I4/mmm", "property": "orbital make-up of the electronic states", "method": {"name": "r²SCAN, with Löwdin's projections of the states", "program": "our DFT code", "known_error": "In our tests on 61 crystals, our DFT code and VASP agreed within 0.05 eV on a centre and 1 point on a share nine times in ten, but another choice of orbitals often changes a share by 10 to 60% of itself, and typically moves a centre by 0.1 eV, or by 0.3 for an early metal's d and 0.7 for a metal's p."}, "notes": ["Our DFT code projects the states on free atoms' orbitals, made orthogonal by Löwdin's method, and our own script averages over energy, so counts and shares are approximate.", "A shell's centre is the mean energy of the middle 80% of its filled states, over all its element's atoms, and its marks are the means around their 10% and 90% points. Its count includes its share of the bonds, so a formally empty shell has one too.", "Energies are from the Fermi level, and states are counted down to −12 eV, or −17 for Hf 5d and Nb 4d. A shell may have gaps between its marks, so its centre is a mean and needn't be a level. Weight in a distant band can pull a mark far out, and the centre too.", "Densities of states are of both spins, and are converged to about 5%, except beside narrow peaks and in dips. Those at the Fermi level are averaged over about 0.1 eV, so beside a steep edge they take in its tail.", "The rest of the states lies in shells that aren't named, such as most elements' outer s, or in no orbital, as between the atoms. Most metals' empty p shells aren't projected on, so their neighbours' counts and shares take in part of that weight.", "These states are calculated without spin–orbit coupling, which would split Hf 5d."], "structure": {"cell": {"a": 3.347, "c": 16.656}, "sites": [["Hf", "4e", 0, 0, 0.4007], ["Nb", "4e", 0, 0, 0.2044], ["Pd", "2a", 0, 0, 0]], "relaxed_in": "r²SCAN", "starting_structure": "a guess, made by putting other elements into another crystal's structure, and relaxing or resizing it with learned potentials"}, "values": {"filled_shells": {"Hf 5d": {"electrons_per_atom": 2.9, "centre_eV": -1.96, "lower_mark_eV": -4.4, "upper_mark_eV": -0.3}, "Nb 4d": {"electrons_per_atom": 4.3, "centre_eV": -1.58, "lower_mark_eV": -3.2, "upper_mark_eV": -0.4}, "Pd 4d": {"electrons_per_atom": 9.2, "centre_eV": -3.92, "lower_mark_eV": -4.8, "upper_mark_eV": -2.4}}, "states_at_the_fermi_level_per_eV_per_atom": 0.81, "mean_states_per_eV_per_atom_in_ranges_from_the_fermi_level": {"−1.5 to 0 eV": 1.11, "−0.3 to 0 eV": 1.05, "0 to 0.3 eV": 0.71, "0 to 1.5 eV": 0.76}, "shares_at_the_fermi_level_percent": {"Nb 4d": 47, "Hf 5d": 34, "Pd 4d": 4, "the rest": 16}, "states_at_the_fermi_level_per_eV_per_atom_of_its_element": {"Hf 5d": 0.7, "Nb 4d": 0.95, "Pd 4d": 0.15}}, "ground_state": {"method": "r²SCAN", "program": "our DFT code", "energy_above_hull_meV_per_atom": 0, "magnetic_order": "none"}, "notes_on_the_results": {"notes": ["Within 1.5 eV of the Fermi level the density of states, per eV and atom and averaged over about 0.1 eV, is highest (1.66) at −1.00 eV. It stays above half of that from −1.33 to −0.03 eV. Within 1.5 eV of the Fermi level it is lowest (0.60) at the upper end of that range."]}, "run_times": {"this_property": ["Our DFT code, r²SCAN single point with density of states (5 atoms, 11×11×11 k-mesh, 20×20×20 k-mesh for the density of states): 16 s on 16 vCPUs (AMD EPYC)."]}}